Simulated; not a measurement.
{"series": "The size of Cd on a site of Al in crystals with a gap, at the charge +1", "what_changes": "the host", "about": "These values are gathered from the members' own records, and the series may have further members that aren't given here. A pair of members is compared in the methods that have both. The methods disagree on it if two put it in opposite orders, each by more than any stated margin, and it's otherwise too close to tell if one is within that margin. Signs are counted likewise. A percentage is null where the mean size is within the margin. Agreement between methods doesn't show that they're right.", "quantities": [{"quantity": "the relaxation volume with the Fermi level tied to the conduction band's edge, in Å³", "methods_and_checks": ["Plane-wave PAW DFT, from supercells' stresses, with each method on its own lattice. Against measurements, and as a share of their mean size, HSE06 missed the volumes of 12 dopants in Si, Ge, GaAs and diamond by 20% on average, the pressure shifts of 16 levels in Si, Ge, GaAs and InP by 19%, and the traceless dipoles of 6 defects in Si and diamond by 26%, with every clear sign right. Most of those levels' shifts are largely the band's own. No other host was checked, and so no oxide or nitride."], "members": [{"member": "wurtzite AlN", "HSE06": 17.2, "DD-r²SCAN": 17.4, "r²SCAN": 16.8}, {"member": "α-Al2O3", "HSE06": 18.8, "DD-r²SCAN": 18.3, "r²SCAN": 18.8, "HSEsol": 18.0}], "agreement": {"margin": 0.7, "all methods": {"on_each_member's_sign": {"agree": 2, "disagree": 0}, "on_each_pair's_order": {"agree": 1, "disagree": 0}}, "DD-r²SCAN against HSE06": {"on_each_member's_sign": {"agree": 2, "disagree": 0}, "on_each_pair's_order": {"agree": 1, "disagree": 0}, "mean_difference": -0.15, "mean_absolute_difference_as_percent_of_the_mean_size": 1.9, "mean_absolute_difference_in_changes_between_members_as_percent_of_their_mean_size": 43.7}, "r²SCAN against HSE06": {"on_each_member's_sign": {"agree": 2, "disagree": 0}, "on_each_pair's_order": {"agree": 1, "disagree": 0}, "mean_difference": -0.2, "mean_absolute_difference_as_percent_of_the_mean_size": 1.1, "mean_absolute_difference_in_changes_between_members_as_percent_of_their_mean_size": 25.0}}}]}